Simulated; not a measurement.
{"formula": "GeTaF7", "space_group": "P2_1/m", "property": "Bader charges", "method": {"name": "r²SCAN+rVV10, with Bader's analysis of the density", "program": "our DFT code", "known_error": "In our tests on over 100 crystals, our DFT code's and VASP's mean charges of an element differed by 0.01 e in the median, and by about 0.3 e at most, in perchlorates, where our DFT code's match a calculation with all the electrons."}, "notes": ["Sites are numbered by element in the order of the structure's list, and are given only where an element's atoms differ by 0.05 e or more.", "A Bader charge is not an oxidation state: in a salt it's usually smaller, and in an alloy it also counts how the atoms share the space.", "Our own script averages the atoms' charges, and gives any maximum of the density on a bond between two like atoms of a non-metal or metalloid to those atoms.", "The values leave out spin–orbit coupling.", "The remaining notes are on the crystal's structure and ground state.", "The gap of a halide in r²SCAN+rVV10 is typically 25 to 35% too narrow, by our tests."], "structure": {"cell": {"a": 4.964, "b": 7.149, "c": 6.554, "beta": 92.58}, "sites": [["Ge", "2e", 0.1206, 0.25, 0.1687], ["Ta", "2e", 0.5538, 0.25, 0.6975], ["F", "2e", 0.3775, 0.25, 0.3977], ["F", "2e", 0.4289, 0.25, 1.0021], ["F", "2e", 0.8414, 0.25, 0.5228], ["F", "4f", 0.2088, 0.5635, 0.1592], ["F", "4f", 0.3137, 0.0485, 0.6944]], "relaxed_in": "r²SCAN+rVV10", "starting_structure": "a guess, made by putting other elements into another crystal's structure, and relaxing or resizing it with learned potentials"}, "values": {"mean_charges_e": {"Ge": 1.62, "Ta": 3.27, "F": -0.7}, "charges_of_unlike_sites_e": {"F1": -0.74, "F2": -0.74, "F3": -0.65, "F4": -0.73, "F5": -0.66}, "mean_basin_volumes_Å3": {"Ge": 16.0, "Ta": 8.6, "F": 13.1}}, "ground_state": {"method": "r²SCAN+rVV10", "program": "our DFT code", "energy_above_hull_meV_per_atom": 5, "magnetic_order": "none"}, "run_times": {"this_property": ["Our DFT code, r²SCAN+rVV10 single point with Bader charges (18 atoms, 180 k-points): 11 s on 16 vCPUs (AMD EPYC)."]}}